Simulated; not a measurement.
{"series": "The 180° wall on (100), with the tetragonal pattern reversed and the polar layers in register, moving so that the threefold oxygens pass through the cations' plane, into the next tetrahedron along c, with Al in place of a cation paired with a vacancy of O, with a charge of +1, at (0, 0, 0) and (0.25, −0.25, 0.25) of the non-polar parent's cell, in a supercell of 192 sites", "what_changes": "the crystal", "about": "These values are gathered from the members' own records, and the series may have further members that aren't given here. A pair of members is compared in the methods that have both. The methods disagree on it if two put it in opposite orders, each by more than any stated margin, and it's otherwise too close to tell if one is within that margin. Signs are counted likewise. A percentage is null where the mean size is within the margin. Agreement between methods doesn't show that they're right.", "quantities": [{"quantity": "the defect's binding energy to the wall, in eV", "methods_and_checks": ["Plane-wave PAW DFT at 0 K in the DFT code. The structures are r²SCAN+rVV10's, and the other methods are single points on those, scaled to their own lattices. No measured binding energy was found. In cells of 1.5 to 2.25 times the area, those of 54 cases in wurtzites changed on average by 7% of their mean size (one more took another form), three in PbTiO₃ by 27% and nine in HfO₂ by 23%."], "members": [{"member": "HfO₂", "note": "In 1 of the 6 relaxed structures, which are marked below, a host atom lies over 1 Å from its place in the clean cell, so the defect has changed its form there. Any value that rests on them includes that change, which in so narrow a cell can take in a whole layer of oxygen. Such a layer can be half reversed, so the wall's stated distances are then only nominal, a lower form at one place may have been refused as another's, and one step's barrier isn't like for like with other defects'. From 3 of its places all or part of the flat wall leant or moved, as it relaxed or in the search for lower forms. At its lowest place the wall is partway through a step. Holding it there costs more for a larger area, so the binding depends on the defects' spacing.", "r²SCAN+rVV10": 1.037, "r²SCAN": 1.092, "PBEsol": 0.989, "LDA": 0.954, "HSE06": 1.139}, {"member": "Hf₀.₅Zr₀.₅O₂ (ordered, in planes that alternate along c)", "note": "In 1 of the 7 relaxed structures, which are marked below, a host atom lies over 1 Å from its place in the clean cell, so the defect has changed its form there. Any value that rests on them includes that change, which in so narrow a cell can take in a whole layer of oxygen. Such a layer can be half reversed, so the wall's stated distances are then only nominal, a lower form at one place may have been refused as another's, and one step's barrier isn't like for like with other defects'. At 1 of its places the flat wall was no minimum, and all or part of it moved with no barrier.", "r²SCAN+rVV10": 1.029, "r²SCAN": 1.08, "PBEsol": 0.992, "LDA": 0.929, "HSE06": 1.161}, {"member": "ZrO₂", "note": "The defect's own distortion blurs where the wall lies, so the wall's places are only numbered, as the bands join them. A wall can slide as it relaxes, and several starts can end as one, so the numbered places needn't be those where it was put, nor evenly spaced. In 3 of the 7 relaxed structures, which are marked below, a host atom lies over 1 Å from its place in the clean cell, so the defect has changed its form there. Any value that rests on them includes that change, which in so narrow a cell can take in a whole layer of oxygen. Such a layer can be half reversed, so the wall's places are then only nominal, a lower form at one place may have been refused as another's, and one step's barrier isn't like for like with other defects'.", "r²SCAN+rVV10": 0.987, "r²SCAN": 1.044, "PBEsol": 0.952, "LDA": 0.883, "HSE06": 1.122}], "agreement": {"margin": 0.02, "all methods": {"on_each_member's_sign": {"agree": 3, "disagree": 0}, "on_each_pair's_order": {"agree": 1, "disagree": 1, "too_close_to_tell": 1}}, "r²SCAN against r²SCAN+rVV10": {"on_each_member's_sign": {"agree": 3, "disagree": 0}, "on_each_pair's_order": {"agree": 2, "disagree": 0, "too_close_to_tell": 1}, "mean_difference": 0.0543, "mean_absolute_difference_as_percent_of_the_mean_size": 5.3, "mean_absolute_difference_in_changes_between_members_as_percent_of_their_mean_size": 12.0}, "PBEsol against r²SCAN+rVV10": {"on_each_member's_sign": {"agree": 3, "disagree": 0}, "on_each_pair's_order": {"agree": 2, "disagree": 0, "too_close_to_tell": 1}, "mean_difference": -0.04, "mean_absolute_difference_as_percent_of_the_mean_size": 3.9, "mean_absolute_difference_in_changes_between_members_as_percent_of_their_mean_size": 26.0}, "LDA against r²SCAN+rVV10": {"on_each_member's_sign": {"agree": 3, "disagree": 0}, "on_each_pair's_order": {"agree": 2, "disagree": 0, "too_close_to_tell": 1}, "mean_difference": -0.0957, "mean_absolute_difference_as_percent_of_the_mean_size": 9.4, "mean_absolute_difference_in_changes_between_members_as_percent_of_their_mean_size": 42.0}, "HSE06 against r²SCAN+rVV10": {"on_each_member's_sign": {"agree": 3, "disagree": 0}, "on_each_pair's_order": {"agree": 1, "disagree": 0, "too_close_to_tell": 2}, "mean_difference": 0.123, "mean_absolute_difference_as_percent_of_the_mean_size": 12.1, "mean_absolute_difference_in_changes_between_members_as_percent_of_their_mean_size": 66.0}}}, {"quantity": "the highest climb to pass the defect, in the harder direction, less the clean wall's barrier, in eV", "methods_and_checks": ["Plane-wave PAW DFT at 0 K in the DFT code. The structures are r²SCAN+rVV10's, and the other methods are single points on those, scaled to their own lattices. These barriers are for a periodic cell, and none has been checked against a measurement. In AlN eight defects' effects on one changed by 100% of their mean size, on average, in a cell of twice the area."], "members": [{"member": "HfO₂", "note": "In 1 of the 6 relaxed structures, which are marked below, a host atom lies over 1 Å from its place in the clean cell, so the defect has changed its form there. Any value that rests on them includes that change, which in so narrow a cell can take in a whole layer of oxygen. Such a layer can be half reversed, so the wall's stated distances are then only nominal, a lower form at one place may have been refused as another's, and one step's barrier isn't like for like with other defects'. From 3 of its places all or part of the flat wall leant or moved, as it relaxed or in the search for lower forms. At its lowest place the wall is partway through a step. Holding it there costs more for a larger area, so the binding depends on the defects' spacing. Switching carries one part of the defect along, and a wall that leaves it behind wasn't calculated.", "r²SCAN+rVV10": 1.267, "r²SCAN": 1.316, "PBEsol": 1.193, "LDA": 1.164, "HSE06": 1.354}, {"member": "Hf₀.₅Zr₀.₅O₂ (ordered, in planes that alternate along c)", "note": "In 1 of the 7 relaxed structures, which are marked below, a host atom lies over 1 Å from its place in the clean cell, so the defect has changed its form there. Any value that rests on them includes that change, which in so narrow a cell can take in a whole layer of oxygen. Such a layer can be half reversed, so the wall's stated distances are then only nominal, a lower form at one place may have been refused as another's, and one step's barrier isn't like for like with other defects'. At 1 of its places the flat wall was no minimum, and all or part of it moved with no barrier. Band 4 has a well on its way. Between its images the highest climbs, upwards and downwards, are 1.22 and 0.36 eV in r²SCAN+rVV10, while the other values count only its top and its ends. Switching carries one part of the defect along, and a wall that leaves it behind wasn't calculated.", "r²SCAN+rVV10": 1.301, "r²SCAN": 1.326, "PBEsol": 1.23, "LDA": 1.204, "HSE06": 1.376}, {"member": "ZrO₂", "note": "The defect's own distortion blurs where the wall lies, so the wall's places are only numbered, as the bands join them. A wall can slide as it relaxes, and several starts can end as one, so the numbered places needn't be those where it was put, nor evenly spaced. In 3 of the 7 relaxed structures, which are marked below, a host atom lies over 1 Å from its place in the clean cell, so the defect has changed its form there. Any value that rests on them includes that change, which in so narrow a cell can take in a whole layer of oxygen. Such a layer can be half reversed, so the wall's places are then only nominal, a lower form at one place may have been refused as another's, and one step's barrier isn't like for like with other defects'. Switching carries one part of the defect along, and a wall that leaves it behind wasn't calculated.", "r²SCAN+rVV10": 1.253, "r²SCAN": 1.266, "PBEsol": 1.22, "LDA": 1.229, "HSE06": 1.347}], "agreement": {"margin": 0.02, "all methods": {"on_each_member's_sign": {"agree": 3, "disagree": 0}, "on_each_pair's_order": {"agree": 0, "disagree": 2, "too_close_to_tell": 1}}, "r²SCAN against r²SCAN+rVV10": {"on_each_member's_sign": {"agree": 3, "disagree": 0}, "on_each_pair's_order": {"agree": 1, "disagree": 0, "too_close_to_tell": 2}, "mean_difference": 0.029, "mean_absolute_difference_as_percent_of_the_mean_size": 2.3, "mean_absolute_difference_in_changes_between_members_as_percent_of_their_mean_size": 75.0}, "PBEsol against r²SCAN+rVV10": {"on_each_member's_sign": {"agree": 3, "disagree": 0}, "on_each_pair's_order": {"agree": 1, "disagree": 0, "too_close_to_tell": 2}, "mean_difference": -0.0593, "mean_absolute_difference_as_percent_of_the_mean_size": 4.7, "mean_absolute_difference_in_changes_between_members_as_percent_of_their_mean_size": 85.4}, "LDA against r²SCAN+rVV10": {"on_each_member's_sign": {"agree": 3, "disagree": 0}, "on_each_pair's_order": {"agree": 1, "disagree": 1, "too_close_to_tell": 1}, "mean_difference": -0.0747, "mean_absolute_difference_as_percent_of_the_mean_size": 5.9, "mean_absolute_difference_in_changes_between_members_as_percent_of_their_mean_size": 164.6}, "HSE06 against r²SCAN+rVV10": {"on_each_member's_sign": {"agree": 3, "disagree": 0}, "on_each_pair's_order": {"agree": 2, "disagree": 0, "too_close_to_tell": 1}, "mean_difference": 0.0853, "mean_absolute_difference_as_percent_of_the_mean_size": 6.7, "mean_absolute_difference_in_changes_between_members_as_percent_of_their_mean_size": 39.6}}}]}